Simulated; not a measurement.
{"material": "P6₃/mmc Na₃As(10-11) on P-62m SrP(10-10)", "family": "junctions of semiconductors and insulators", "design": {"substrate": "SrP", "film": "Na3As", "fit": 1}, "method": "One abrupt interface between two stoichiometric slabs in vacuum, at 0 K, with the film strained to the substrate. Indices are on the axes of each space group's standard setting. Each crystal was relaxed beforehand in r²SCAN+rVV10 in VASP. The learned potential PET-MAD ranked its faces and endings, and with D3 chose the arrangement, and but for magnetic metals and some other magnets set the film's thinning and inner displacements and each slab's far face, which DFT holds as they are. r²SCAN+rVV10 in our DFT code (PAW, 480 eV, dipole correction) relaxed up to 6 Å on each side of the interface, and the same atoms of each slab alone, for up to three pairs of endings. The values are those of the pair with the highest work of separation less the cost of its two cuts, which is the potential's less what the bare slabs gain in DFT. Band edges are those of the unstrained bulk crystals in HSE06, plus any spin–orbit shift from r²SCAN in VASP, lined up by the atoms' potentials in each slab's middle, and followed to the interface along any field there.", "check_against_measurements": {"summary": "The valence offsets were compared with published measurements on 103 pairs, whatever face was measured, and the conduction offsets on 40, many of them derived from measured gaps. They were 0.91 and 0.93 eV off (root mean square). Half of the valence offsets were within 0.38 eV, but 19 missed by over 1 eV, and the worst by 3.9 eV. Sorted afterwards, those with a face that is said to be made neutral by a partly filled plane, or with a warning of a field, did no better than predicting no change, and those with a gap of over 6 eV were about 1.2 eV off. The work and the dipole are unchecked. About a fifth of the library was added after this comparison: most of its magnets, ordered alloys and semimetals, every crystal of over 24 atoms, and those with Pr, Nd or a noble gas.", "properties": {"valence offset": {"bar": "missed, with a mean error in a change of 0.92 eV, against a bar of 0.35 and 1.76 for predicting no change", "least_change_taken_as_resolved": "0.95 eV"}, "conduction offset": {"bar": "missed, with a mean error in a change of 0.70 eV, against a bar of 0.35 and 1.42 for predicting no change", "least_change_taken_as_resolved": "0.95 eV"}}}, "warnings": ["Nothing tests how far the two crystals would react in time, or whether this interface could be grown. Other faces, endings or oxygen contents can give very different values."], "caution": "Some of these results are doubtful; see the notes after them.", "substrate": {"formula": "SrP", "space_group": "P-62m", "lattice_lengths_A": [8.055, 8.055, 6.027], "face": "(10-10)", "cells_in_the_ending": 1, "outer_planes_before_relaxing": "SrP₂, Sr at 0.4 Å, Sr₂P₂ at 2.5 Å", "on_the_relaxed_bare_face": "each element's outermost atom lies at a depth of 0.0 Å for Sr and 0.2 Å for P", "hse06_gap_eV": 1.14, "r2scan_rvv10_gap_without_spin_orbit_coupling_eV": 0.73, "spin_orbit_coupling_included": true, "bare_ionisation_energy_eV": 3.2, "bare_electron_affinity_eV": 2.06}, "film": {"formula": "Na3As", "space_group": "P6_3/mmc", "lattice_lengths_A": [5.011, 5.011, 8.929], "face": "(10-11)", "cells_in_the_ending": 1, "outer_planes_before_relaxing": "Na, Na₂ at 0.6 Å, As at 1.3 Å, As at 1.9 Å", "on_the_relaxed_bare_face": "each element's outermost atom lies at a depth of 0.0 Å for Na and 1.2 Å for As", "note": "The lattice lengths are the unstrained crystal's, and the bare levels the strained film's.", "hse06_gap_eV": 0.72, "r2scan_rvv10_gap_without_spin_orbit_coupling_eV": 0.69, "spin_orbit_coupling_included": true, "bare_ionisation_energy_eV": 2.9, "bare_electron_affinity_eV": 2.18}, "fit": "2 cells of Na₃As(10-11) on 2 of SrP(10-10), with [1-210] along [1-213], in 97.1 Å² and 192 atoms; the film is strained by +1.1% and −3.5% in the plane and +1.1% along its normal", "values": {"valence_offset_eV": -0.4, "conduction_offset_eV": -0.82, "work_of_separation_J_per_m2": 0.94, "shortest_distance_across_A": 2.76, "interface_dipole_eV": -0.71, "alignment": "staggered (type II), with the lower conduction edge in Na₃As and the higher valence edge in SrP"}, "standard_errors": {"work_of_separation_J_per_m2": 0.02, "interface_dipole_eV": 0.01}, "definitions": {"valence_offset_eV": "The film's valence edge less the substrate's.", "conduction_offset_eV": "The film's conduction edge less the substrate's.", "work_of_separation_J_per_m2": "The energy to part the interface into two relaxed slabs, with the film still strained.", "shortest_distance_across_A": "The shortest distance between an atom of the substrate and one of the film.", "interface_dipole_eV": "How far joining raises the film's levels against the substrate's, from where a common vacuum level puts them.", "standard_errors": "Rough allowances for tied endings, a field in a slab, charge in r²SCAN's bands or a semimetal's gap on the k-mesh. They aren't statistical, and leave out the method's own error."}, "search": ["the learned potential PET-MAD, with D3's dispersion, relaxed 32 placings of 2 pairs of endings, and has a work of separation of 1.01 J/m² for this one", "SrP ends, before relaxing and in one cell of its face, in SrP₂, Sr at 0.4 Å, Sr₂P₂ at 2.5 Å", "Na₃As ends, before relaxing and in one cell of its face, in Na, Na₂ at 0.6 Å, As at 1.3 Å, As at 1.9 Å"], "other_endings": ["in the same DFT with Na₃As ending in Na, Na₂ at 1.3 Å, As at 2.0 Å, As at 2.6 Å, which ranks 0.01 J/m² behind: valence offset −0.41 eV, conduction offset −0.83 eV, dipole −0.74 eV and work of separation 0.98 J/m², with a bare ionisation energy of 2.88 eV for Na₃As and Na–P nearest across (its joined cell's furthest atom, of Na, moved 2.98 Å; less sure, for states deep in a bare slab's gap, a rearranged joined cell and a rearranged bare slab)", "another pair of endings ties with the first, in this ranking or in the potential's alone, so its values could have come first"], "bonding": "shortest distance across 2.76 Å (Na–P, the film's atom first); contacts within 1.17 times their covalent radii and 0.7 Å of both atoms' shortest: Na–P 8.2 per nm² at 2.76–3.03 Å, As–Sr 3.1 per nm² at 3.21–3.51 Å, Na–Sr 5.1 per nm² at 3.36–3.93 Å", "structure": {"cell_A": [[6.027, 8.055, 0.0], [-6.027, 8.055, 0.0], [0.0, 0.0, 64.0]], "symbols": "Sr P P Sr Sr Sr P P Sr P P Sr Sr P P Sr Sr Sr P P Sr P P Sr Sr P P Sr Sr Sr P P Sr P P Sr Sr P P Sr Sr Sr P P Sr P P Sr Sr P P Sr Sr Sr P P Sr P P Sr Sr P P Sr Sr Sr P P Sr P P Sr Sr P P Sr Sr Sr P P Sr P P Sr Sr P P Sr Sr Sr P P Sr P P Sr Na Na Na As As Na Na Na Na Na Na As As Na Na Na Na Na Na As As Na Na Na Na Na Na As As Na Na Na Na Na Na As As Na Na Na Na Na Na As As Na Na Na Na Na Na As As Na Na Na Na Na Na As As Na Na Na Na Na Na As As Na Na Na Na Na Na As As Na Na Na Na Na Na As As Na Na Na Na Na Na As As Na Na Na", "substrate_atoms": 96, "positions_from_the_learned_potential_A": [[3.01, 5.83, 6.95], [4.91, 8.03, 7.14], [1.12, 8.03, 7.14], [0.0, 2.64, 7.24], [-0.0, 6.46, 9.42], [-3.01, 9.17, 9.34], [-1.88, 12.08, 9.27], [1.88, 4.03, 9.27], [-0.0, 2.8, 11.49], [-1.15, 8.05, 11.69], [-4.87, 8.05, 11.69], [3.01, 5.48, 11.88], [-3.01, 9.51, 13.82], [-1.15, 12.08, 14.01], [1.15, 4.03, 14.01], [0.0, 6.83, 14.21], [0.0, 2.45, 16.34], [3.01, 5.15, 16.34], [4.14, 8.05, 16.34], [1.89, 8.05, 16.34], [0.0, 6.83, 18.46], [-1.15, 12.08, 18.66], [1.15, 4.03, 18.66], [-3.01, 9.51, 18.85], [3.01, 5.48, 20.8], [4.87, 8.05, 20.99], [1.15, 8.05, 20.99], [0.0, 2.8, 21.19], [-0.0, 6.48, 23.31], [-3.01, 9.18, 23.31], [-1.89, 12.08, 23.31], [1.89, 4.03, 23.31], [0.0, 2.8, 25.44], [-1.15, 8.05, 25.64], [-4.87, 8.05, 25.64], [3.01, 5.48, 25.83], [-3.01, 9.51, 27.77], [-1.15, 12.08, 27.96], [1.15, 4.03, 27.96], [0.0, 6.83, 28.22], [-0.02, 2.42, 30.21], [3.02, 5.22, 30.22], [-1.9, 8.07, 30.39], [-4.15, 8.09, 30.41], [-0.21, 6.76, 32.63], [-1.06, 12.14, 32.27], [1.11, 4.19, 32.31], [-3.03, 9.95, 32.75], [-3.01, 5.83, 6.95], [-1.12, 8.03, 7.14], [-4.91, 8.03, 7.14], [0.0, 10.7, 7.24], [-0.0, 14.52, 9.42], [3.01, 9.17, 9.34], [-1.88, 4.02, 9.27], [1.88, 12.08, 9.27], [0.0, 10.86, 11.49], [4.87, 8.05, 11.69], [1.15, 8.05, 11.69], [-3.01, 5.48, 11.88], [3.01, 9.51, 13.82], [-1.15, 4.03, 14.01], [1.15, 12.08, 14.01], [-0.0, 14.88, 14.21], [-0.0, 10.51, 16.34], [-3.01, 5.15, 16.34], [-1.89, 8.05, 16.34], [-4.14, 8.05, 16.34], [-0.0, 14.88, 18.46], [-1.15, 4.03, 18.66], [1.15, 12.08, 18.66], [3.01, 9.51, 18.85], [-3.01, 5.48, 20.8], [-1.15, 8.05, 20.99], [-4.87, 8.05, 20.99], [-0.0, 10.86, 21.19], [-0.0, 14.54, 23.31], [3.01, 9.18, 23.31], [-1.89, 4.03, 23.31], [1.89, 12.08, 23.31], [-0.0, 10.86, 25.44], [4.87, 8.05, 25.64], [1.15, 8.05, 25.64], [-3.01, 5.48, 25.83], [3.01, 9.51, 27.77], [-1.15, 4.03, 27.96], [1.15, 12.08, 27.96], [-0.01, 14.88, 28.23], [0.03, 10.45, 30.19], [-3.02, 5.18, 30.23], [4.12, 8.08, 30.41], [1.86, 8.06, 30.46], [0.03, 14.84, 32.64], [-1.16, 3.98, 32.42], [1.2, 12.13, 32.35], [2.97, 9.74, 32.9], [4.16, 7.9, 57.05], [-1.19, 12.22, 56.89], [2.6, 12.48, 56.73], [2.25, 9.57, 55.88], [0.23, 14.31, 55.5], [0.34, 11.11, 54.57], [1.37, 7.07, 54.78], [4.3, 7.96, 53.99], [-1.77, 12.87, 53.48], [1.25, 13.61, 52.78], [2.25, 9.61, 52.74], [2.23, 6.38, 52.11], [0.22, 11.24, 51.45], [0.21, 8.0, 50.81], [4.22, 8.02, 50.79], [-1.81, 12.84, 50.15], [1.18, 13.69, 49.46], [1.18, 10.46, 48.82], [2.17, 6.45, 48.8], [5.18, 7.24, 48.16], [0.15, 8.07, 47.5], [3.16, 8.86, 46.86], [-1.88, 12.91, 46.84], [1.14, 13.7, 46.21], [1.11, 10.52, 45.51], [1.11, 7.29, 44.87], [5.12, 7.31, 44.86], [-0.92, 12.13, 44.21], [3.1, 8.93, 43.56], [3.09, 5.69, 42.92], [1.07, 13.77, 42.9], [1.07, 10.54, 42.26], [1.04, 7.35, 41.57], [4.06, 8.15, 40.93], [-0.98, 12.2, 40.91], [2.03, 12.99, 40.27], [2.99, 5.84, 39.62], [-0.01, 14.78, 39.04], [1.22, 10.43, 39.06], [0.76, 7.31, 38.56], [3.88, 8.2, 37.62], [-1.79, 12.76, 37.3], [1.58, 12.88, 37.24], [2.16, 10.11, 36.19], [-0.25, 14.66, 35.77], [-0.05, 11.57, 34.8], [1.75, 7.37, 35.65], [0.2, 3.63, 34.85], [1.15, 3.87, 57.05], [-4.2, 8.19, 56.89], [-0.41, 8.46, 56.73], [-0.76, 5.54, 55.88], [-2.78, 10.29, 55.5], [-2.67, 7.08, 54.57], [-1.65, 3.04, 54.78], [1.29, 3.93, 53.99], [-4.79, 8.84, 53.48], [-1.76, 9.58, 52.78], [-0.76, 5.58, 52.74], [-0.78, 2.36, 52.11], [-2.79, 7.21, 51.45], [-2.8, 3.97, 50.81], [1.21, 3.99, 50.79], [-4.82, 8.82, 50.15], [-1.83, 9.66, 49.46], [-1.83, 6.43, 48.82], [-0.84, 2.43, 48.8], [2.16, 3.22, 48.16], [-2.86, 4.04, 47.5], [0.14, 4.83, 46.86], [-4.89, 8.88, 46.84], [-1.88, 9.68, 46.21], [-1.9, 6.5, 45.51], [-1.9, 3.27, 44.87], [2.11, 3.29, 44.86], [-3.93, 8.1, 44.21], [0.09, 4.9, 43.56], [0.07, 1.66, 42.92], [-1.94, 9.74, 42.9], [-1.94, 6.51, 42.26], [-1.97, 3.33, 41.57], [1.04, 4.12, 40.93], [-3.99, 8.17, 40.91], [-0.99, 8.96, 40.27], [-0.03, 1.77, 39.62], [-3.11, 10.28, 38.85], [-2.15, 6.68, 38.82], [-1.91, 3.46, 38.12], [1.14, 4.35, 37.7], [0.52, 1.12, 36.85], [-0.76, 9.14, 36.69], [-0.82, 6.13, 36.18], [-3.16, 10.53, 35.87], [-3.36, 7.59, 35.66], [-2.9, 4.6, 34.58], [3.26, 4.93, 34.3]], "relaxed_positions_A": [[3.01, 5.83, 6.95], [4.91, 8.03, 7.14], [1.12, 8.03, 7.14], [0.0, 2.64, 7.24], [-0.0, 6.46, 9.42], [-3.01, 9.17, 9.34], [-1.88, 12.08, 9.27], [1.88, 4.03, 9.27], [0.0, 2.8, 11.49], [-1.15, 8.05, 11.69], [-4.87, 8.05, 11.69], [3.01, 5.48, 11.88], [-3.01, 9.51, 13.82], [-1.15, 12.08, 14.01], [1.15, 4.03, 14.01], [0.0, 6.83, 14.21], [0.0, 2.45, 16.34], [3.01, 5.15, 16.34], [4.14, 8.05, 16.34], [1.89, 8.05, 16.34], [0.0, 6.83, 18.46], [-1.15, 12.08, 18.66], [1.15, 4.03, 18.66], [-3.01, 9.51, 18.85], [3.01, 5.48, 20.8], [4.87, 8.05, 20.99], [1.15, 8.05, 20.99], [0.0, 2.8, 21.19], [0.0, 6.48, 23.31], [-3.01, 9.18, 23.31], [-1.89, 12.08, 23.31], [1.89, 4.03, 23.31], [0.0, 2.8, 25.44], [-1.15, 8.05, 25.64], [-4.87, 8.05, 25.64], [3.01, 5.48, 25.83], [-3.01, 9.51, 27.77], [-1.15, 12.08, 27.96], [1.15, 4.03, 27.96], [0.01, 6.82, 28.21], [-0.01, 2.42, 30.21], [3.04, 5.21, 30.23], [-1.91, 8.07, 30.38], [-4.15, 8.08, 30.42], [-0.18, 6.77, 32.51], [-1.04, 12.07, 32.3], [1.14, 4.21, 32.32], [-3.04, 9.93, 32.76], [-3.01, 5.83, 6.95], [-1.12, 8.03, 7.14], [-4.91, 8.03, 7.14], [0.0, 10.7, 7.24], [-0.0, 14.52, 9.42], [3.01, 9.17, 9.34], [-1.88, 4.02, 9.27], [1.88, 12.08, 9.27], [0.0, 10.86, 11.49], [4.87, 8.05, 11.69], [1.15, 8.05, 11.69], [-3.01, 5.48, 11.88], [3.01, 9.51, 13.82], [-1.15, 4.03, 14.01], [1.15, 12.08, 14.01], [0.0, 14.88, 14.21], [0.0, 10.51, 16.34], [-3.01, 5.15, 16.34], [-1.89, 8.05, 16.34], [-4.14, 8.05, 16.34], [0.0, 14.88, 18.46], [-1.15, 4.03, 18.66], [1.15, 12.08, 18.66], [3.01, 9.51, 18.85], [-3.01, 5.48, 20.8], [-1.15, 8.05, 20.99], [-4.87, 8.05, 20.99], [0.0, 10.86, 21.19], [0.0, 14.54, 23.31], [3.01, 9.18, 23.31], [-1.89, 4.03, 23.31], [1.89, 12.08, 23.31], [0.0, 10.86, 25.44], [4.87, 8.05, 25.64], [1.15, 8.05, 25.64], [-3.01, 5.48, 25.83], [3.01, 9.51, 27.77], [-1.15, 4.03, 27.96], [1.15, 12.08, 27.96], [-0.0, 14.88, 28.22], [0.04, 10.44, 30.18], [-3.01, 5.17, 30.25], [4.13, 8.07, 30.42], [1.88, 8.06, 30.45], [0.03, 14.8, 32.59], [-1.11, 3.95, 32.47], [1.23, 12.11, 32.37], [3.0, 9.72, 32.89], [4.11, 7.9, 57.14], [-1.24, 12.22, 56.98], [2.55, 12.48, 56.83], [2.2, 9.57, 55.97], [0.18, 14.31, 55.59], [0.29, 11.11, 54.66], [1.31, 7.07, 54.87], [4.25, 7.96, 54.08], [-1.82, 12.87, 53.57], [1.2, 13.61, 52.88], [2.2, 9.61, 52.84], [2.18, 6.38, 52.2], [0.17, 11.24, 51.54], [0.16, 8.0, 50.9], [4.17, 8.02, 50.88], [-1.86, 12.84, 50.24], [1.13, 13.69, 49.55], [1.13, 10.46, 48.91], [2.12, 6.45, 48.89], [5.13, 7.24, 48.25], [0.1, 8.07, 47.6], [3.1, 8.86, 46.95], [-1.93, 12.91, 46.94], [1.09, 13.7, 46.3], [1.06, 10.52, 45.6], [1.06, 7.29, 44.97], [5.07, 7.31, 44.95], [-0.97, 12.13, 44.31], [3.05, 8.93, 43.65], [3.04, 5.69, 43.01], [1.02, 13.77, 42.99], [1.02, 10.54, 42.35], [0.99, 7.35, 41.66], [4.01, 8.15, 41.02], [-1.03, 12.2, 41.0], [1.98, 12.99, 40.36], [2.96, 5.82, 39.71], [-0.04, 14.78, 39.09], [1.12, 10.46, 39.09], [0.75, 7.34, 38.63], [3.84, 8.18, 37.68], [-1.84, 12.75, 37.34], [1.58, 12.91, 37.25], [2.08, 10.06, 36.26], [-0.3, 14.65, 35.78], [-0.02, 11.55, 34.83], [1.67, 7.3, 35.68], [0.26, 3.73, 34.88], [1.1, 3.87, 57.14], [-4.25, 8.19, 56.98], [-0.46, 8.46, 56.83], [-0.81, 5.54, 55.97], [-2.83, 10.29, 55.59], [-2.72, 7.08, 54.66], [-1.7, 3.04, 54.87], [1.24, 3.93, 54.08], [-4.84, 8.84, 53.57], [-1.81, 9.58, 52.88], [-0.81, 5.58, 52.84], [-0.83, 2.36, 52.2], [-2.84, 7.21, 51.54], [-2.86, 3.97, 50.9], [1.15, 3.99, 50.88], [-4.87, 8.82, 50.24], [-1.88, 9.66, 49.55], [-1.88, 6.43, 48.91], [-0.89, 2.43, 48.89], [2.11, 3.22, 48.25], [-2.91, 4.04, 47.6], [0.09, 4.83, 46.95], [-4.94, 8.88, 46.94], [-1.93, 9.68, 46.3], [-1.95, 6.5, 45.6], [-1.95, 3.26, 44.97], [2.05, 3.29, 44.95], [-3.98, 8.1, 44.31], [0.04, 4.9, 43.65], [0.02, 1.66, 43.01], [-1.99, 9.74, 42.99], [-2.0, 6.51, 42.35], [-2.02, 3.33, 41.66], [0.99, 4.12, 41.02], [-4.04, 8.17, 41.0], [-1.04, 8.96, 40.36], [-0.07, 1.76, 39.68], [-3.15, 10.25, 38.9], [-2.16, 6.65, 38.94], [-1.95, 3.43, 38.15], [1.1, 4.33, 37.8], [0.43, 1.15, 36.82], [-0.82, 9.12, 36.7], [-0.92, 6.08, 36.32], [-3.2, 10.54, 35.91], [-3.41, 7.59, 35.7], [-2.88, 4.55, 34.6], [3.32, 4.92, 34.3]], "largest_force_eV_per_A": 0.026}, "notes_on_the_results": {"warnings": ["Alone, the slab of SrP has states deep in its gap, as a face that isn't fully reconstructed does. Its bare levels, the dipole and the work may therefore be far from a real surface's, and so may the line-up where the crystals hardly bond.", "The joined cell has rearranged, moving an atom of Na in Na₃As by 4.3 Å, and another search could end elsewhere."]}, "run_times": ["structure search with the learned potential PET-MAD and D3 (192 atoms): 391 s on 16 vCPUs (AMD EPYC).", "r²SCAN+rVV10 potentials and edges of a bulk crystal in our DFT code, 2 runs (8 to 12 atoms): 5 to 7 s each on 16 vCPUs (AMD EPYC).", "HSE06 band edges of a bulk crystal in our DFT code, 2 runs (8 to 12 atoms): 8 to 15 s each on 16 vCPUs (AMD EPYC, Intel Xeon).", "r²SCAN+rVV10 relaxation of a slab in our DFT code, 5 runs (96 to 192 atoms): 41 to 681 s each on 16 vCPUs (AMD EPYC, Intel Xeon).", "r²SCAN+rVV10 single point of a slab in our DFT code, 5 runs (96 to 192 atoms): 31 to 238 s each on 16 vCPUs (AMD EPYC)."]}